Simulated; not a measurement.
{"material": "R32 Ni₃Se₂(01-12) on I-42d CdGeAs₂(101)", "family": "metals on semiconductors and insulators", "design": {"substrate": "CdGeAs2", "film": "Ni3Se2", "fit": 1}, "method": "One abrupt interface between two stoichiometric slabs in vacuum, at 0 K, with the film strained to the substrate. Indices are on the axes of each space group's standard setting. Each crystal was relaxed beforehand in r²SCAN+rVV10 in VASP. The learned potential PET-MAD ranked its faces and endings, and with D3 chose the arrangement, and but for magnetic metals and some other magnets set the film's thinning and inner displacements and each slab's far face, which DFT holds as they are. r²SCAN+rVV10 in our DFT code (PAW, 480 eV, dipole correction) relaxed up to 6 Å on each side of the interface, and the same atoms of each slab alone, for up to three pairs of endings. The values are those of the pair with the highest work of separation less the cost of its two cuts, which is the potential's less what the bare slabs gain in DFT. Band edges are those of the unstrained bulk crystals in HSE06, plus any spin–orbit shift from r²SCAN in VASP, lined up by the atoms' potentials in each slab's middle, and followed to the interface along any field there.", "check_against_measurements": {"summary": "The barriers were compared with published measurements on 249 pairs, whatever face was measured and with a pair's two barriers related by its measured gap, and were 0.45 eV off for electrons and 0.53 for holes (root mean square), with the largest misses on wide gaps. Their differences between two substrates under one metal beat predicting none, though for electrons only narrowly without the gaps of over 5 eV, but those between two metals on one substrate didn't: they were 0.44 eV off against 0.38, though 70% of those measured at 0.2 eV or more had the right sign. The works were compared with those of 62 pairs, mostly from liquid drops on ceramics or glass and then raised by 28% (the median by which the solid metals' calculated surface energies exceed their liquids' measured surface tensions), and were 0.76 J/m² too high on average, most of all on nitrides, SiC and diamond, and their differences were worse than predicting none (1.04 against 0.54 J/m²). The dipole is unchecked. Where two metals' barriers were calculated to differ by 0.65 eV or more, the measured difference was typically a third of that, so a ranking of metals is the calculation's, and may not hold in real contacts. The 25 electron barriers that were calculated at 0.6 eV or less, with 1.5 eV or more for holes, were 0.5 eV too low on average. About a fifth of the library was added after this comparison: most of its magnets, ordered alloys and semimetals, every crystal of over 24 atoms, and those with Pr, Nd or a noble gas. Eleven electron barriers with those metals, seven of them Cr's, were then 0.77 eV off, or 0.43 without Cr on BN, which was 2.2 eV too low. Three more were stopped unfinished.", "properties": {"electron barrier": {"bar": "missed, with an error in a change of substrate of 0.63 eV, against a bar of 0.40 and 1.31 for predicting no change", "least_change_taken_as_resolved": "0.65 eV"}, "hole barrier": {"bar": "missed, with an error in a change of substrate of 0.80 eV, against a bar of 0.40 and 1.71 for predicting no change", "least_change_taken_as_resolved": "0.8 eV"}}, "failed": {"a barrier's change between two metals on one substrate": "an error of 0.44 eV, against a bar of 0.40 and 0.38 for predicting no change", "work of separation": "an error in a change of 1.04 J/m², against a bar of 0.45 and 0.54 for predicting no change"}}, "known_limit": "Against measurements of liquid metals on crystals with a gap, this method's works of separation did worse than predicting no change. They are those of ideal, clean faces, and can be many times the measured ones, above all on diamond, SiC and nitrides. Our DFT code often warns that a k-mesh, which is shifted off Γ, lacks the crystal's symmetry. For 107 bulk crystals with that warning, the HSE06 gaps were within 0.1 eV of VASP's. Its effect on the slabs is untested.", "warnings": ["Nothing tests how far the two crystals would react in time, or whether this interface could be grown. Other faces, endings or oxygen contents can give very different values."], "caution": "Some of these results are doubtful; see the notes after them.", "substrate": {"formula": "CdGeAs2", "space_group": "I-42d", "lattice_lengths_A": [5.96, 5.96, 11.266], "face": "(101)", "cells_in_the_ending": 2, "outer_planes_before_relaxing": "Cd, As at 0.7 Å, Cd at 1.3 Å, As₂ at 2.1 Å", "on_the_relaxed_bare_face": "each element's outermost atom lies at a depth of 0.0 Å for As, 0.5 Å for Cd and 2.1 Å for Ge", "hse06_gap_eV": 0.45, "r2scan_rvv10_gap_without_spin_orbit_coupling_eV": 0.15, "spin_orbit_coupling_included": true, "bare_ionisation_energy_eV": 4.88, "bare_electron_affinity_eV": 4.42}, "film": {"formula": "Ni3Se2", "space_group": "R32", "lattice_lengths_A": [5.96, 5.96, 7.173], "face": "(01-12)", "cells_in_the_ending": 1, "outer_planes_before_relaxing": "Se, Ni at 0.8 Å, Ni at 1.5 Å, Ni at 2.3 Å (the cut goes through a plane of Se₂, and leaves it partly filled, with Se)", "on_the_relaxed_bare_face": "each element's outermost atom lies at a depth of 0.0 Å for Se and 0.8 Å for Ni", "note": "The lattice lengths are the unstrained crystal's, and the bare levels the strained film's.", "bare_work_function_eV": 4.91}, "fit": "3 cells of Ni₃Se₂(01-12) on 2 of CdGeAs₂(101), with [2-1-10] along [010], in 76.0 Å² and 140 atoms; the film is strained by +1.4% and +0.0% in the plane and −0.6% along its normal", "values": {"electron_barrier_eV": 0.17, "hole_barrier_eV": 0.28, "work_of_separation_J_per_m2": 0.98, "shortest_distance_across_A": 2.28, "interface_dipole_eV": 0.31}, "standard_errors": {"electron_barrier_eV": 0.2, "hole_barrier_eV": 0.2, "interface_dipole_eV": 0.2}, "definitions": {"electron_barrier_eV": "The substrate's conduction edge less the Fermi level.", "hole_barrier_eV": "The Fermi level less the substrate's valence edge.", "work_of_separation_J_per_m2": "The energy to part the interface into two relaxed slabs, with the film still strained.", "shortest_distance_across_A": "The shortest distance between an atom of the substrate and one of the film.", "interface_dipole_eV": "How far joining raises the film's levels against the substrate's, from where a common vacuum level puts them.", "standard_errors": "Rough allowances for tied endings, a field in a slab, charge in r²SCAN's bands or a semimetal's gap on the k-mesh. They aren't statistical, and leave out the method's own error."}, "search": ["the learned potential PET-MAD, with D3's dispersion, relaxed 32 placings, and has a work of separation of 0.98 J/m² for this one", "CdGeAs₂(101) is made neutral by a partly filled outer plane, and ends, before relaxing and in 2 cells of its face, in Cd, As at 0.7 Å, Cd at 1.3 Å, As₂ at 2.1 Å", "Ni₃Se₂ ends, before relaxing and in one cell of its face, in Se, Ni at 0.8 Å, Ni at 1.5 Å, Ni at 2.3 Å (the cut goes through a plane of Se₂, and leaves it partly filled, with Se)", "Ni₃Se₂ is chiral, and the search may have laid it in either hand"], "other_endings": [], "bonding": "shortest distance across 2.28 Å (Ni–As, the film's atom first); contacts within 1.17 times their covalent radii and 0.7 Å of both atoms' shortest: Ni–As 9.2 per nm² at 2.28–2.69 Å, Se–Ge 1.3 per nm² at 2.55 Å, Ni–Cd 3.9 per nm² at 2.56–2.86 Å, Se–Cd 2.6 per nm² at 2.82–3.03 Å", "structure": {"cell_A": [[5.96, 0.0, 0.0], [0.0, 12.745, 0.0], [0.0, 0.0, 51.84]], "symbols": "Cd As Cd As As Ge Ge As As Ge Ge As As Cd Cd As As Cd Cd As As Ge Ge As As Ge Ge As As Cd Cd As As Cd Cd As As Ge Ge As As Ge Ge As As Cd Cd As As Cd Cd As As Ge Ge As As Ge Ge As As Cd Cd As As Cd Cd As As Ge Ge As As Ge Ge As As Cd As Cd Se Ni Ni Ni Se Se Ni Ni Ni Se Se Ni Ni Ni Se Se Ni Ni Ni Se Se Ni Ni Ni Se Se Ni Ni Ni Se Se Ni Ni Ni Se Se Ni Ni Ni Se Se Ni Ni Ni Se Se Ni Ni Ni Se Se Ni Ni Ni Se Se Ni Ni Ni Se", "substrate_atoms": 80, "positions_from_the_learned_potential_A": [[2.91, 5.74, 7.27], [0.98, 7.26, 6.79], [2.51, 9.0, 8.06], [1.27, 11.3, 8.32], [4.72, 4.45, 8.48], [2.65, 0.14, 9.47], [0.04, 6.52, 8.91], [4.61, 8.47, 9.59], [1.61, 2.26, 9.28], [5.91, 10.43, 10.2], [3.03, 4.04, 10.24], [4.54, 12.38, 10.81], [1.52, 5.92, 10.79], [0.11, 1.72, 11.46], [2.96, 7.97, 11.58], [1.3, 9.92, 12.19], [4.32, 3.53, 12.23], [2.98, 11.85, 12.87], [5.96, 5.48, 12.87], [1.49, 1.13, 13.68], [4.47, 7.5, 13.68], [2.98, 2.99, 14.18], [5.96, 9.36, 14.18], [4.64, 11.3, 14.84], [1.66, 4.93, 14.84], [5.96, 0.5, 15.5], [2.98, 6.87, 15.5], [4.47, 2.36, 16.01], [1.49, 8.73, 16.01], [5.96, 4.38, 16.82], [2.98, 10.76, 16.82], [1.32, 12.7, 17.48], [4.3, 6.33, 17.48], [2.98, 1.89, 18.13], [5.96, 8.27, 18.13], [1.49, 3.92, 18.94], [4.47, 10.29, 18.94], [2.98, 5.78, 19.45], [5.96, 12.15, 19.45], [4.64, 1.35, 20.11], [1.66, 7.72, 20.11], [5.96, 3.29, 20.77], [2.98, 9.66, 20.77], [4.47, 5.15, 21.28], [1.49, 11.52, 21.28], [5.96, 7.17, 22.08], [2.98, 0.8, 22.08], [1.32, 2.74, 22.74], [4.3, 9.11, 22.74], [2.98, 4.68, 23.4], [5.96, 11.05, 23.4], [1.49, 6.7, 24.21], [4.47, 0.33, 24.21], [2.98, 8.56, 24.72], [5.96, 2.19, 24.72], [4.64, 4.13, 25.38], [1.66, 10.51, 25.38], [5.96, 6.07, 26.04], [2.98, 12.45, 26.04], [4.47, 7.94, 26.54], [1.49, 1.56, 26.54], [5.96, 9.96, 27.35], [2.98, 3.59, 27.35], [1.34, 5.56, 27.99], [4.17, 11.77, 28.02], [2.92, 7.56, 28.73], [5.86, 0.94, 28.46], [1.42, 9.55, 29.65], [4.56, 3.0, 29.37], [2.98, 11.45, 30.17], [0.05, 4.89, 29.93], [4.56, 6.72, 30.72], [1.46, 0.57, 30.5], [5.9, 8.61, 31.42], [3.04, 2.4, 31.19], [4.46, 9.81, 33.14], [2.12, 4.7, 31.38], [5.11, 12.16, 31.79], [3.95, 1.3, 33.24], [4.08, 5.91, 33.27], [4.25, 5.52, 45.05], [4.69, 3.4, 44.24], [2.85, 2.05, 43.38], [5.09, 5.43, 42.84], [1.31, 5.28, 42.15], [4.31, 3.31, 42.01], [2.06, 3.2, 41.34], [5.8, 2.16, 40.62], [2.05, 5.33, 39.9], [4.29, 5.29, 39.2], [1.32, 3.23, 39.1], [5.01, 3.18, 38.4], [2.77, 2.12, 37.67], [5.04, 5.32, 36.93], [1.33, 5.25, 36.2], [4.18, 3.23, 36.19], [1.93, 3.14, 35.39], [5.9, 6.54, 34.88], [1.57, 5.16, 33.58], [0.82, 3.0, 33.33], [4.25, 1.27, 45.05], [4.69, 11.9, 44.24], [2.85, 10.54, 43.38], [5.09, 1.18, 42.84], [1.31, 1.03, 42.15], [4.31, 11.81, 42.01], [2.06, 11.69, 41.34], [5.8, 10.65, 40.62], [2.05, 1.08, 39.9], [4.29, 1.04, 39.2], [1.32, 11.73, 39.1], [5.04, 11.68, 38.43], [2.85, 10.63, 37.71], [4.98, 1.04, 37.0], [1.24, 1.0, 36.31], [4.36, 11.7, 36.16], [2.12, 11.64, 35.54], [5.51, 1.97, 34.82], [1.85, 1.01, 34.07], [1.5, 11.55, 33.33], [4.25, 9.77, 45.05], [4.69, 7.65, 44.24], [2.85, 6.29, 43.38], [5.09, 9.68, 42.84], [1.31, 9.53, 42.15], [4.31, 7.56, 42.01], [2.06, 7.44, 41.34], [5.8, 6.4, 40.62], [2.05, 9.58, 39.9], [4.29, 9.53, 39.2], [1.32, 7.48, 39.1], [5.03, 7.43, 38.43], [2.83, 6.35, 37.68], [5.09, 9.59, 36.96], [1.4, 9.5, 36.28], [4.35, 7.5, 36.19], [2.19, 7.39, 35.48], [5.91, 10.59, 34.74], [2.31, 9.49, 34.02], [1.32, 7.48, 33.27]], "relaxed_positions_A": [[2.91, 5.74, 7.27], [0.98, 7.26, 6.79], [2.51, 9.0, 8.06], [1.27, 11.3, 8.32], [4.72, 4.45, 8.48], [2.65, 0.14, 9.47], [0.04, 6.52, 8.91], [4.61, 8.47, 9.59], [1.61, 2.26, 9.28], [5.91, 10.43, 10.2], [3.03, 4.04, 10.24], [4.54, 12.38, 10.81], [1.52, 5.92, 10.79], [0.11, 1.72, 11.46], [2.96, 7.97, 11.58], [1.3, 9.92, 12.19], [4.32, 3.53, 12.23], [2.98, 11.85, 12.87], [5.96, 5.48, 12.87], [1.49, 1.13, 13.68], [4.47, 7.5, 13.68], [2.98, 2.99, 14.18], [5.96, 9.36, 14.18], [4.64, 11.3, 14.84], [1.66, 4.93, 14.84], [5.96, 0.5, 15.5], [2.98, 6.87, 15.5], [4.47, 2.36, 16.01], [1.49, 8.73, 16.01], [5.96, 4.38, 16.82], [2.98, 10.76, 16.82], [1.32, 12.7, 17.48], [4.3, 6.33, 17.48], [2.98, 1.89, 18.13], [5.96, 8.27, 18.13], [1.49, 3.92, 18.94], [4.47, 10.29, 18.94], [2.98, 5.78, 19.45], [5.96, 12.15, 19.45], [4.64, 1.35, 20.11], [1.66, 7.72, 20.11], [5.96, 3.29, 20.77], [2.98, 9.66, 20.77], [4.47, 5.15, 21.28], [1.49, 11.52, 21.28], [5.96, 7.17, 22.08], [2.98, 0.8, 22.08], [1.32, 2.74, 22.74], [4.3, 9.11, 22.74], [2.98, 4.68, 23.4], [5.96, 11.05, 23.4], [1.49, 6.7, 24.21], [4.47, 0.33, 24.21], [2.98, 8.56, 24.72], [5.96, 2.19, 24.72], [4.64, 4.13, 25.38], [1.66, 10.51, 25.38], [5.96, 6.07, 26.04], [2.98, 12.45, 26.04], [4.47, 7.94, 26.54], [1.49, 1.56, 26.54], [5.96, 9.96, 27.35], [2.98, 3.59, 27.35], [1.41, 5.61, 27.94], [4.17, 11.82, 28.08], [2.98, 7.6, 28.75], [5.98, 0.88, 28.62], [1.42, 9.59, 29.61], [4.67, 3.04, 29.29], [2.92, 11.51, 30.21], [0.12, 4.92, 29.86], [4.55, 6.6, 30.71], [1.55, 0.77, 30.84], [5.9, 8.56, 31.33], [3.25, 2.49, 31.15], [4.54, 9.05, 33.47], [2.19, 4.74, 31.38], [4.56, 11.66, 32.3], [3.84, 1.32, 33.22], [4.29, 5.41, 33.33], [4.14, 5.59, 44.91], [4.58, 3.47, 44.1], [2.74, 2.12, 43.24], [4.99, 5.5, 42.7], [1.2, 5.35, 42.01], [4.2, 3.38, 41.87], [1.95, 3.27, 41.2], [5.7, 2.23, 40.48], [1.94, 5.4, 39.76], [4.19, 5.36, 39.06], [1.21, 3.3, 38.97], [4.89, 3.24, 38.28], [2.66, 2.19, 37.49], [4.93, 5.4, 36.75], [1.19, 5.33, 36.02], [4.09, 3.31, 36.06], [1.83, 3.19, 35.1], [5.7, 7.23, 34.46], [1.59, 5.28, 33.62], [0.48, 3.27, 33.15], [4.14, 1.34, 44.91], [4.58, 11.97, 44.1], [2.74, 10.61, 43.24], [4.99, 1.25, 42.7], [1.2, 1.1, 42.01], [4.2, 11.88, 41.87], [1.95, 11.76, 41.2], [5.7, 10.72, 40.48], [1.94, 1.16, 39.76], [4.19, 1.11, 39.06], [1.21, 11.8, 38.97], [4.93, 11.75, 38.29], [2.75, 10.71, 37.56], [4.91, 1.11, 36.88], [1.18, 1.08, 36.03], [4.22, 11.79, 36.03], [1.98, 11.7, 35.32], [5.43, 2.02, 34.7], [1.56, 1.05, 33.52], [1.28, 11.44, 33.14], [4.14, 9.84, 44.91], [4.58, 7.72, 44.1], [2.74, 6.37, 43.24], [4.99, 9.75, 42.7], [1.2, 9.6, 42.01], [4.2, 7.63, 41.87], [1.95, 7.52, 41.2], [5.7, 6.48, 40.48], [1.94, 9.65, 39.76], [4.19, 9.61, 39.06], [1.21, 7.55, 38.97], [4.92, 7.48, 38.32], [2.7, 6.36, 37.56], [4.95, 9.65, 36.85], [1.28, 9.57, 36.2], [4.18, 7.53, 36.15], [1.98, 7.44, 35.4], [5.75, 10.59, 34.67], [2.24, 9.5, 34.01], [1.55, 7.53, 33.02]], "largest_force_eV_per_A": 0.075}, "notes_on_the_results": {"warnings": ["CdGeAs₂'s bare levels, and so the dipole, are those of its partly filled plane, and may be far from a real surface's. So may the line-up, where the crystals hardly bond.", "The Fermi level has reached r²SCAN's own conduction band, whose carriers hold it back, so the barriers are less sure. The edges are read just behind the relaxed atoms.", "The joined cell has rearranged, moving an atom of As in CdGeAs₂ by 2.4 Å, and another search could end elsewhere."]}, "run_times": ["structure search with the learned potential PET-MAD and D3 (140 atoms): 488 s on 16 vCPUs (AMD EPYC).", "r²SCAN+rVV10 potentials and edges of a bulk crystal in our DFT code (8 atoms): 8 s on 16 vCPUs (AMD EPYC).", "HSE06 band edges of a bulk crystal in our DFT code (8 atoms): 21 s on 16 vCPUs (AMD EPYC).", "r²SCAN+rVV10 relaxation of a slab in our DFT code, 3 runs (60 to 140 atoms): 148 to 2,238 s each on 16 vCPUs (AMD EPYC, Intel Xeon).", "r²SCAN+rVV10 single point of a slab in our DFT code (140 atoms): 270 s on 60 vCPUs (AMD EPYC).", "r²SCAN+rVV10 single point of a slab in our DFT code, 2 runs (60 to 80 atoms): 132 to 223 s each on 16 vCPUs (AMD EPYC)."]}